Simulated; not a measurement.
{"material": "F-43m InSb(111)A on Fm-3m ZrO₂(111)", "family": "junctions of semiconductors and insulators", "design": {"substrate": "ZrO2 Fm-3m", "film": "InSb", "fit": 1}, "method": "One abrupt interface between two stoichiometric slabs in vacuum, at 0 K, with the film strained to the substrate. Indices are on the axes of each space group's standard setting. Each crystal was relaxed beforehand in r²SCAN+rVV10 in VASP. The learned potential PET-MAD ranked its faces and endings, and with D3 chose the arrangement, and but for magnetic metals and some other magnets set the film's thinning and inner displacements and each slab's far face, which DFT holds as they are. r²SCAN+rVV10 in our DFT code (PAW, 480 eV, dipole correction) relaxed up to 6 Å on each side of the interface, and the same atoms of each slab alone, for up to three pairs of endings. The values are those of the pair with the highest work of separation less the cost of its two cuts, which is the potential's less what the bare slabs gain in DFT. Band edges are those of the unstrained bulk crystals in HSE06, plus any spin–orbit shift, lined up by the atoms' potentials in each slab's middle, and followed to the interface along any field there. The spin–orbit shifts of InSb are HSE06's own, on that build. They're how far the whole zone's edges move, against the mean potential, when the coupling is turned on. The spin–orbit shifts of ZrO₂ are from r²SCAN in VASP. A bare slab's levels follow its field only until a band edge reaches the Fermi level, but the dipole follows it all the way, as the joined cell's levels do.", "check_against_measurements": {"summary": "The valence offsets were compared with published measurements on 103 pairs, whatever face was measured, and the conduction offsets on 40, many of them derived from measured gaps. They were 0.91 and 0.93 eV off (root mean square). Half of the valence offsets were within 0.38 eV, but 19 missed by over 1 eV, and the worst by 3.9 eV. Sorted afterwards, those with a face that is said to be made neutral by a partly filled plane, or with a warning of a field, did no better than predicting no change, and those with a gap of over 6 eV were about 1.2 eV off. The work and the dipole are unchecked. About a fifth of the library was added after this comparison: most of its magnets, ordered alloys and semimetals, every crystal of over 24 atoms, and those with Pr, Nd or a noble gas.", "properties": {"valence offset": {"bar": "missed, with a mean error in a change of 0.92 eV, against a bar of 0.35 and 1.76 for predicting no change", "least_change_taken_as_resolved": "0.95 eV"}, "conduction offset": {"bar": "missed, with a mean error in a change of 0.70 eV, against a bar of 0.35 and 1.42 for predicting no change", "least_change_taken_as_resolved": "0.95 eV"}}}, "known_limit": "Our DFT code often warns that a k-mesh, which is shifted off Γ, lacks the crystal's symmetry. For 107 bulk crystals with that warning, the HSE06 gaps were within 0.1 eV of VASP's. Its effect on the slabs is untested.", "warnings": ["Nothing tests how far the two crystals would react in time, or whether this interface could be grown. Other faces, endings or oxygen contents can give very different values."], "caution": "Some of these results are doubtful; see the notes after them.", "substrate": {"formula": "ZrO2", "space_group": "Fm-3m", "lattice_lengths_A": [5.081, 5.081, 5.081], "face": "(111)", "cells_in_the_ending": 1, "outer_planes_before_relaxing": "O, Zr at 0.7 Å, O at 1.5 Å, O at 2.9 Å", "on_the_relaxed_bare_face": "each element's outermost atom lies at a depth of 0.0 Å for O and 0.8 Å for Zr", "hse06_gap_eV": 5.0, "r2scan_rvv10_gap_without_spin_orbit_coupling_eV": 3.89, "spin_orbit_coupling_included": true, "bare_ionisation_energy_eV": 7.88, "bare_electron_affinity_eV": 2.89}, "film": {"formula": "InSb", "space_group": "F-43m", "lattice_lengths_A": [6.528, 6.528, 6.528], "face": "(111)A", "cells_in_the_ending": 4, "outer_planes_before_relaxing": "In₃, Sb₄ at 0.9 Å", "on_the_relaxed_bare_face": "each element's outermost atom lies at a depth of 0.0 Å for In and 0.0 Å for Sb", "note": "The lattice lengths are the unstrained crystal's, and the bare levels the strained film's.", "hse06_gap_eV": 0.06, "r2scan_rvv10_gap_without_spin_orbit_coupling_eV": 0.09, "spin_orbit_coupling_included": true, "bare_ionisation_energy_eV": null, "bare_electron_affinity_eV": null}, "fit": "4 cells of InSb(111)A on 7 of ZrO₂(111), with [1-10] along [2-31], in 78.2 Å² and 195 atoms; the film is strained by +3.0% and +3.0% in the plane and −1.7% along its normal", "values": {"valence_offset_eV": 4.2, "conduction_offset_eV": -0.73, "work_of_separation_J_per_m2": 0.44, "shortest_distance_across_A": 2.39, "interface_dipole_eV": 0.69, "alignment": "straddling (type I), with the lower conduction edge in InSb and the higher valence edge in InSb"}, "standard_errors": {}, "definitions": {"valence_offset_eV": "The film's valence edge less the substrate's.", "conduction_offset_eV": "The film's conduction edge less the substrate's.", "work_of_separation_J_per_m2": "The energy to part the interface into two relaxed slabs, with the film still strained.", "shortest_distance_across_A": "The shortest distance between an atom of the substrate and one of the film.", "interface_dipole_eV": "How far joining raises the film's levels against the substrate's, from where a common vacuum level puts them."}, "search": ["the learned potential PET-MAD, with D3's dispersion, relaxed 32 placings of 2 pairs of endings, and has a work of separation of 0.62 J/m² for this one", "ZrO₂ ends, before relaxing and in one cell of its face, in O, Zr at 0.7 Å, O at 1.5 Å, O at 2.9 Å", "InSb(111)A is made neutral by a partly filled outer plane, and ends, before relaxing and in 4 cells of its face, in In₃, Sb₄ at 0.9 Å"], "other_endings": ["in the same DFT with InSb ending in Sb, In₄ at 2.8 Å, which ranks 0.19 J/m² behind: valence offset +3.32 eV, conduction offset −1.62 eV, dipole +0.19 eV and work of separation 0.28 J/m², with a bare ionisation energy of 4.66 eV for InSb and Sb–O nearest across (its joined cell's furthest atom, of Sb, moved 1.91 Å; less sure, for a rearranged joined cell and a rearranged bare slab)"], "bonding": "shortest distance across 2.39 Å (In–O, the film's atom first); contacts within 1.17 times their covalent radii and 0.7 Å of both atoms' shortest: In–O 2.6 per nm² at 2.39–2.41 Å", "structure": {"cell_A": [[-1.796, 9.334, 0.0], [-7.185, -6.223, 0.0], [0.0, 0.0, 57.6]], "symbols": "O Zr O O Zr O O Zr O O Zr O O Zr O O Zr O O Zr O O Zr O O Zr O O Zr O O Zr O O Zr O O Zr O O Zr O O Zr O O Zr O O Zr O O Zr O O Zr O O Zr O O Zr O O Zr O O Zr O O Zr O O Zr O O Zr O O Zr O O Zr O O Zr O O Zr O O Zr O O Zr O O Zr O O Zr O O Zr O O Zr O O Zr O O Zr O O Zr O O Zr O O Zr O O Zr O O Zr O O Zr O O Zr O O Zr O O Zr O O Zr O O Zr O In Sb Sb Sb Sb In In In In Sb Sb Sb Sb In In In In Sb Sb Sb Sb In In In In Sb Sb Sb Sb In In In In Sb Sb Sb Sb In In In In Sb Sb Sb Sb In In In", "substrate_atoms": 147, "positions_from_the_learned_potential_A": [[-5.39, -1.04, 7.22], [-5.39, -3.12, 8.01], [-3.59, -2.08, 8.75], [-5.39, -3.11, 10.16], [-3.6, -2.08, 10.9], [-5.39, -1.04, 11.63], [-3.59, -2.07, 13.1], [-5.39, -1.04, 13.84], [-5.39, -3.11, 14.57], [-5.39, -1.04, 16.04], [-5.39, -3.11, 16.77], [-3.59, -2.07, 17.5], [-5.39, -3.11, 18.97], [-3.59, -2.07, 19.7], [-5.39, -1.04, 20.44], [-3.57, -2.07, 21.9], [-5.39, -1.04, 22.58], [-5.35, -3.04, 23.37], [-5.39, -1.05, 25.09], [-5.26, -3.2, 25.51], [-3.54, -2.47, 26.59], [-7.18, 2.07, 7.22], [-7.19, -0.01, 8.01], [-5.39, 1.04, 8.75], [-7.18, -0.0, 10.16], [-5.39, 1.03, 10.9], [-7.18, 2.07, 11.63], [-5.39, 1.04, 13.1], [-7.19, 2.07, 13.84], [-7.19, 0.0, 14.57], [-7.19, 2.07, 16.04], [-7.19, 0.0, 16.77], [-5.39, 1.04, 17.5], [-7.19, 0.0, 18.97], [-5.39, 1.04, 19.7], [-7.19, 2.07, 20.44], [-5.41, 1.06, 21.9], [-7.17, 2.06, 22.64], [-7.13, -0.06, 23.38], [-7.09, 1.96, 24.84], [-7.3, -0.04, 25.52], [-5.12, 1.25, 26.57], [-3.59, 2.07, 7.22], [-3.59, -0.01, 8.01], [-1.79, 1.04, 8.75], [-3.59, -0.0, 10.16], [-1.8, 1.03, 10.9], [-3.59, 2.07, 11.63], [-1.8, 1.04, 13.1], [-3.59, 2.07, 13.84], [-3.59, 0.0, 14.57], [-3.59, 2.07, 16.04], [-3.59, 0.0, 16.77], [-1.8, 1.04, 17.5], [-3.59, 0.0, 18.97], [-1.8, 1.04, 19.7], [-3.59, 2.07, 20.44], [-1.78, 1.02, 21.96], [-3.6, 2.08, 22.58], [-3.68, -0.01, 23.38], [-3.59, 2.04, 24.75], [-3.58, 0.14, 25.52], [-1.74, 1.09, 26.25], [-5.39, 5.19, 7.22], [-5.39, 3.1, 8.01], [-3.59, 4.15, 8.75], [-5.39, 3.11, 10.16], [-3.6, 4.15, 10.9], [-5.39, 5.18, 11.63], [-3.59, 4.15, 13.1], [-5.39, 5.19, 13.84], [-5.39, 3.11, 14.57], [-5.39, 5.19, 16.04], [-5.39, 3.11, 16.77], [-3.59, 4.15, 17.5], [-5.39, 3.11, 18.97], [-3.59, 4.15, 19.7], [-5.39, 5.19, 20.44], [-3.59, 4.15, 21.9], [-5.38, 5.19, 22.58], [-5.37, 3.12, 23.38], [-5.42, 5.19, 24.74], [-5.38, 3.12, 25.5], [-3.59, 4.15, 26.18], [-7.18, -4.15, 7.22], [-1.8, 9.33, 8.01], [-7.18, 4.15, 8.75], [-8.98, 3.11, 10.16], [-7.19, 4.15, 10.9], [-7.18, -4.15, 11.63], [-7.19, 4.15, 13.1], [-7.19, -4.15, 13.84], [-0.0, 0.0, 14.57], [-7.19, -4.15, 16.04], [-0.0, 0.0, 16.77], [-7.19, 4.15, 17.5], [-0.0, 0.0, 18.97], [-7.19, 4.15, 19.7], [-7.19, -4.15, 20.44], [-7.21, 4.14, 21.96], [-7.19, -4.13, 22.64], [-0.01, 0.02, 23.53], [-7.13, -3.97, 24.86], [-0.01, 0.01, 25.6], [-7.17, 4.08, 26.25], [-1.79, 5.19, 7.22], [-1.8, 3.1, 8.01], [-7.18, -2.08, 8.75], [-1.8, 3.11, 10.16], [-7.19, -2.08, 10.9], [-1.8, 5.18, 11.63], [-7.19, -2.07, 13.1], [-1.8, 5.19, 13.84], [-1.8, 3.11, 14.57], [-1.8, 5.19, 16.04], [-1.8, 3.11, 16.77], [-7.19, -2.07, 17.5], [-1.8, 3.11, 18.97], [-7.19, -2.07, 19.7], [-1.8, 5.19, 20.44], [-7.2, -2.1, 21.91], [-1.8, 5.18, 22.59], [-1.81, 3.12, 23.38], [-1.77, 5.22, 24.74], [-1.81, 3.13, 25.51], [-7.59, -1.89, 26.6], [-1.79, -1.04, 7.22], [-3.59, 6.21, 8.01], [-1.79, 7.26, 8.75], [-3.59, 6.22, 10.16], [-1.8, 7.26, 10.9], [-1.8, -1.04, 11.63], [-1.8, 7.26, 13.1], [-1.8, -1.04, 13.84], [-3.59, 6.22, 14.57], [-1.8, -1.04, 16.04], [-3.59, 6.22, 16.77], [-1.8, 7.26, 17.5], [-3.59, 6.22, 18.97], [-1.8, 7.26, 19.7], [-1.8, -1.04, 20.44], [-1.78, 7.29, 21.97], [-1.82, -1.05, 22.64], [-3.6, 6.21, 23.38], [-1.96, -1.07, 24.85], [-3.58, 6.21, 25.51], [-1.86, 7.29, 26.25], [-0.08, 0.0, 50.38], [-0.07, -0.0, 47.45], [-0.96, 4.67, 47.83], [-4.57, 1.54, 47.82], [-3.68, -3.1, 47.82], [-6.24, 3.65, 46.87], [-5.46, -1.04, 46.88], [-1.95, 2.16, 46.87], [-2.81, 6.63, 46.87], [-6.35, 3.64, 44.01], [-5.45, -1.03, 44.01], [-1.86, 2.08, 44.01], [-2.76, 6.75, 44.01], [-3.66, 4.16, 43.14], [-2.76, -0.51, 43.14], [-6.35, -3.62, 43.14], [-7.25, 1.05, 43.14], [-3.66, 4.16, 40.31], [-2.76, -0.51, 40.31], [-6.35, -3.62, 40.31], [-7.25, 1.05, 40.31], [-0.96, 4.68, 39.43], [-0.07, 0.01, 39.43], [-3.66, -3.1, 39.43], [-4.56, 1.57, 39.43], [-0.96, 4.68, 36.6], [-0.07, 0.01, 36.6], [-3.66, -3.1, 36.6], [-4.56, 1.57, 36.6], [-5.46, -1.03, 35.73], [-6.35, 3.64, 35.73], [-2.76, 6.75, 35.73], [-1.86, 2.08, 35.73], [-5.45, -1.02, 32.92], [-6.33, 3.6, 32.93], [-2.8, 6.77, 32.92], [-1.81, 2.12, 32.92], [-2.76, -0.44, 32.0], [-3.65, 4.16, 32.03], [-7.29, 1.02, 32.01], [-6.28, -3.64, 32.0], [-2.47, -0.31, 29.2], [-3.63, 4.15, 29.21], [-7.53, 1.19, 29.21], [-6.28, -3.94, 29.2], [-7.88, -1.64, 28.82], [-4.75, 1.39, 28.81], [-3.65, -2.85, 28.82]], "relaxed_positions_A": [[-5.39, -1.04, 7.22], [-5.39, -3.12, 8.01], [-3.59, -2.08, 8.75], [-5.39, -3.11, 10.16], [-3.6, -2.08, 10.9], [-5.39, -1.04, 11.63], [-3.59, -2.07, 13.1], [-5.39, -1.04, 13.84], [-5.39, -3.11, 14.57], [-5.39, -1.04, 16.04], [-5.39, -3.11, 16.77], [-3.59, -2.07, 17.5], [-5.39, -3.11, 18.97], [-3.59, -2.07, 19.7], [-5.39, -1.04, 20.44], [-3.56, -2.07, 21.89], [-5.39, -1.04, 22.65], [-5.36, -3.06, 23.35], [-5.38, -1.06, 24.99], [-5.28, -3.19, 25.55], [-3.56, -2.38, 26.52], [-7.18, 2.07, 7.22], [-7.19, -0.01, 8.01], [-5.39, 1.04, 8.75], [-7.18, -0.0, 10.16], [-5.39, 1.03, 10.9], [-7.18, 2.07, 11.63], [-5.39, 1.04, 13.1], [-7.19, 2.07, 13.84], [-7.19, 0.0, 14.57], [-7.19, 2.07, 16.04], [-7.19, 0.0, 16.77], [-5.39, 1.04, 17.5], [-7.19, 0.0, 18.97], [-5.39, 1.04, 19.7], [-7.19, 2.07, 20.44], [-5.4, 1.06, 21.89], [-7.17, 2.06, 22.67], [-7.13, -0.05, 23.37], [-7.11, 1.97, 24.8], [-7.26, -0.04, 25.56], [-5.22, 1.17, 26.48], [-3.59, 2.07, 7.22], [-3.59, -0.01, 8.01], [-1.79, 1.04, 8.75], [-3.59, -0.0, 10.16], [-1.8, 1.03, 10.9], [-3.59, 2.07, 11.63], [-1.8, 1.04, 13.1], [-3.59, 2.07, 13.84], [-3.59, 0.0, 14.57], [-3.59, 2.07, 16.04], [-3.59, 0.0, 16.77], [-1.8, 1.04, 17.5], [-3.59, 0.0, 18.97], [-1.8, 1.04, 19.7], [-3.59, 2.07, 20.44], [-1.78, 1.02, 21.94], [-3.6, 2.07, 22.62], [-3.66, -0.01, 23.37], [-3.59, 2.02, 24.76], [-3.58, 0.12, 25.56], [-1.73, 1.09, 26.21], [-5.39, 5.19, 7.22], [-5.39, 3.1, 8.01], [-3.59, 4.15, 8.75], [-5.39, 3.11, 10.16], [-3.6, 4.15, 10.9], [-5.39, 5.18, 11.63], [-3.59, 4.15, 13.1], [-5.39, 5.19, 13.84], [-5.39, 3.11, 14.57], [-5.39, 5.19, 16.04], [-5.39, 3.11, 16.77], [-3.59, 4.15, 17.5], [-5.39, 3.11, 18.97], [-3.59, 4.15, 19.7], [-5.39, 5.19, 20.44], [-3.59, 4.15, 21.89], [-5.39, 5.19, 22.61], [-5.37, 3.12, 23.37], [-5.44, 5.2, 24.74], [-5.38, 3.09, 25.51], [-3.6, 4.15, 26.12], [-7.18, -4.15, 7.22], [-1.8, 9.33, 8.01], [-7.18, 4.15, 8.75], [-8.98, 3.11, 10.16], [-7.19, 4.15, 10.9], [-7.18, -4.15, 11.63], [-7.19, 4.15, 13.1], [-7.19, -4.15, 13.84], [0.0, 0.0, 14.57], [-7.19, -4.15, 16.04], [0.0, 0.0, 16.77], [-7.19, 4.15, 17.5], [0.0, 0.0, 18.97], [-7.19, 4.15, 19.7], [-7.19, -4.15, 20.44], [-7.21, 4.14, 21.94], [-7.18, -4.13, 22.67], [-0.01, 0.01, 23.51], [-7.13, -3.99, 24.82], [-0.0, -0.0, 25.6], [-7.17, 4.06, 26.21], [-1.79, 5.19, 7.22], [-1.8, 3.1, 8.01], [-7.18, -2.08, 8.75], [-1.8, 3.11, 10.16], [-7.19, -2.08, 10.9], [-1.8, 5.18, 11.63], [-7.19, -2.07, 13.1], [-1.8, 5.19, 13.84], [-1.8, 3.11, 14.57], [-1.8, 5.19, 16.04], [-1.8, 3.11, 16.77], [-7.19, -2.07, 17.5], [-1.8, 3.11, 18.97], [-7.19, -2.07, 19.7], [-1.8, 5.19, 20.44], [-7.2, -2.1, 21.9], [-1.79, 5.18, 22.62], [-1.82, 3.11, 23.38], [-1.75, 5.22, 24.74], [-1.79, 3.14, 25.52], [-7.47, -1.93, 26.53], [-1.79, -1.04, 7.22], [-3.59, 6.21, 8.01], [-1.79, 7.26, 8.75], [-3.59, 6.22, 10.16], [-1.8, 7.26, 10.9], [-1.8, -1.04, 11.63], [-1.8, 7.26, 13.1], [-1.8, -1.04, 13.84], [-3.59, 6.22, 14.57], [-1.8, -1.04, 16.04], [-3.59, 6.22, 16.77], [-1.8, 7.26, 17.5], [-3.59, 6.22, 18.97], [-1.8, 7.26, 19.7], [-1.8, -1.04, 20.44], [-1.79, 7.29, 21.94], [-1.82, -1.04, 22.67], [-3.59, 6.2, 23.37], [-1.96, -1.07, 24.82], [-3.6, 6.22, 25.52], [-1.87, 7.29, 26.21], [-0.04, 0.03, 50.38], [-0.03, 0.02, 47.44], [-0.92, 4.69, 47.82], [-4.53, 1.56, 47.82], [-3.64, -3.08, 47.82], [-6.2, 3.67, 46.86], [-5.42, -1.02, 46.88], [-1.91, 2.18, 46.86], [-2.77, 6.65, 46.86], [-6.31, 3.66, 44.01], [-5.42, -1.01, 44.01], [-1.82, 2.11, 44.01], [-2.72, 6.77, 44.01], [-3.62, 4.18, 43.13], [-2.72, -0.49, 43.13], [-6.31, -3.6, 43.13], [-7.21, 1.07, 43.13], [-3.62, 4.18, 40.3], [-2.72, -0.49, 40.3], [-6.31, -3.6, 40.3], [-7.21, 1.07, 40.3], [-0.92, 4.7, 39.43], [-0.03, 0.03, 39.43], [-3.62, -3.08, 39.43], [-4.52, 1.59, 39.43], [-0.92, 4.7, 36.6], [-0.03, 0.03, 36.6], [-3.62, -3.08, 36.6], [-4.52, 1.59, 36.6], [-5.42, -1.01, 35.72], [-6.31, 3.66, 35.72], [-2.72, 6.77, 35.72], [-1.82, 2.11, 35.72], [-5.42, -1.02, 32.88], [-6.3, 3.6, 32.9], [-2.77, 6.78, 32.89], [-1.78, 2.12, 32.89], [-2.74, -0.44, 31.99], [-3.61, 4.16, 32.03], [-7.26, 1.02, 32.0], [-6.26, -3.65, 31.99], [-2.47, -0.32, 29.13], [-3.6, 4.16, 29.18], [-7.51, 1.2, 29.16], [-6.3, -3.99, 29.14], [-7.83, -1.64, 28.88], [-4.73, 1.39, 28.88], [-3.68, -2.85, 28.88]], "largest_force_eV_per_A": 0.021}, "notes_on_the_results": {"warnings": ["The slab of InSb carries a field, by which its levels are put 0.32 eV lower at the interface than in its middle. The values are less sure for that.", "Alone, the slab of InSb has states deep in its gap, as a face that isn't fully reconstructed does. Its bare levels, the dipole and the work may therefore be far from a real surface's, and so may the line-up where the crystals hardly bond.", "Spin–orbit coupling may close or invert InSb's gap, so its edges may be out by a few tenths of an eV.", "The joined cell has next to no gap in r²SCAN, so the offsets depend on how the states there are filled.", "The comparison with measurements had no search of the whole zone, and took every spin–orbit shift from r²SCAN, so it doesn't test how the edges of InSb are found here."], "why_null": "Values of bare_ionisation_energy_eV and bare_electron_affinity_eV that aren't known to be sound are left out."}, "run_times": ["structure search with the learned potential PET-MAD and D3 (195 atoms): 510 s on 16 vCPUs (AMD EPYC).", "r²SCAN+rVV10 potentials and edges of a bulk crystal in our DFT code, 2 runs (2 to 3 atoms): 3 to 5 s each on 16 vCPUs (AMD EPYC).", "HSE06 band edges of a bulk crystal in our DFT code, 2 runs (2 to 3 atoms): 6 to 7 s each on 16 vCPUs (AMD EPYC, Intel Xeon).", "r²SCAN+rVV10 relaxation of a slab in our DFT code, 5 runs (48 to 195 atoms): 47 to 1,996 s each on 16 vCPUs (AMD EPYC).", "r²SCAN+rVV10 single point of a slab in our DFT code, 2 runs (195 atoms): 360 to 757 s each on 60 vCPUs (AMD EPYC, Intel Xeon).", "r²SCAN+rVV10 single point of a slab in our DFT code, 3 runs (48 to 147 atoms): 48 to 192 s each on 16 vCPUs (AMD EPYC).", "HSE06 band edges of ZrO₂, at listed points and over the zone, in our DFT code (3 atoms): 10 s on 16 vCPUs (Intel Xeon).", "HSE06 band edges of InSb, at listed points and over the zone, in our DFT code (2 atoms): 8 s on 16 vCPUs (AMD EPYC).", "HSE06 band edges of InSb over the zone, without and with spin–orbit coupling, each started from r²SCAN, in our DFT code (2 atoms): 74 s on 16 vCPUs (Intel Xeon)."]}